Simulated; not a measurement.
{"property": "how strain changes a point defect's energies", "host": "orthorhombic Si2N2O", "formula": "Si2N2O", "defect": "Cu on a site of Si", "symbol": "Cu_Si", "method": "Plane-wave PAW DFT, in a supercell of 160 sites with one k-point away from Γ, Gaussian smearing of 0.01 eV and no symmetry, at 0 K and without vibrations, dispersion or spin–orbit coupling. Each charge starts from its own lowest site, structure and spin, which a search of many sites, rebonded shapes and random moves had found in r²SCAN and HSE06, without strain. HSE06 relaxed the atoms to 0.005 eV/Å without strain, and to 0.01 at each strain of the series. DD-r²SCAN and r²SCAN each moved the atoms again, without strain. Each method has its own lattice and elastic constants, and its cutoff's middle is 510 eV in HSE06, 570 eV in DD-r²SCAN and 570 eV in r²SCAN. DD-r²SCAN is a dielectric-dependent global hybrid on r²SCAN, whose 31.1% of exact exchange is the inverse of r²SCAN's optical permittivity. Each relaxed cell was searched for lower electronic states, with an open shell's net spin held. A strained one starts from the unstrained structure and magnetic order, so another form may come lower under strain. Dipoles come from the stress less the perfect supercell's, averaged over the defect's own symmetry. Charged formation energies have Kumagai and Oba's correction, with r²SCAN's static permittivity and its slope in the strain. Their dipoles take the band edge's own slope, in place of the program's estimated offset.", "known_error": "Against measurements, and as a share of their mean size, HSE06 missed the volumes of 12 dopants in Si, Ge, GaAs and diamond by 20% on average, the pressure shifts of 16 levels in Si, Ge, GaAs and InP by 19%, and the traceless dipoles of 6 defects in Si and diamond by 26%, with every clear sign right. Most of those levels' shifts are largely the band's own. No other host was checked, and so no oxide or nitride.", "definitions": "Strain and stress are positive in tension. The conventional cell's a lies along x and its b in the plane of x and y, and tensors are listed as xx, yy, zz, yz, xz and xy. The elastic dipole is minus the formation energy's slope in the strain, with the atoms' chemical potentials fixed. The relaxation volume is that energy's slope in the pressure, where 1 Å³ is 6.24 meV/GPa. It's the crystal's change of volume at a fixed number of sites. An atom's listed neighbours are only its nearest, and may leave out bonds that are over about a tenth longer. A charged defect's values depend on where its electrons go, and have the Fermi level tied to the valence band's top unless they name the conduction band. Where a strain splits either edge, dipoles and slopes take its mean, while the series takes the highest valence state and the lowest conduction one. Under biaxial strain the crystal is a film on the named plane with a free face, and under uniaxial stress a bar along the named direction with free sides, both by linear elasticity. The values hold only for the printed form and its copies under the host's symmetry. Any form on an unlike site or along an unlike bond wasn't strained, though it can lie close in energy and have slopes of the other sign.", "notes": ["By the search it can also take the charge 0 and +1, at which it wasn't strained.", "All the methods share a supercell and k-point that needn't have the host's symmetry. Where an unpaired electron has nearly equal orbitals to choose from, that can pick one or turn the dipole."], "host_crystal": {"space_group": "Cmc2_1", "a_b_c_Å": {"HSE06": [8.887, 5.506, 4.857], "DD-r²SCAN": [8.832, 5.474, 4.829], "r²SCAN": [8.885, 5.501, 4.856]}, "volume_per_atom_Å3": {"HSE06": 11.88, "DD-r²SCAN": 11.67, "r²SCAN": 11.87}, "bulk_modulus_GPa": {"HSE06": 143, "DD-r²SCAN": 147, "r²SCAN": 134}, "elastic_constants_in_HSE06_GPa": {"C11": 337, "C12": 91, "C13": 59, "C22": 260, "C23": 39, "C33": 337, "C44": 143, "C55": 64, "C66": 80}, "band_gap_eV": {"HSE06": 6.59, "DD-r²SCAN": 8.2, "r²SCAN": 5.63}, "gap_under_pressure_meV_per_GPa": {"HSE06": 57.8, "DD-r²SCAN": 63.2, "r²SCAN": 66.4}, "dipole_to_add_per_unit_charge_for_the_conduction_band_in_HSE06_eV": [11.1, 5.8, 9.1, 0.0, 0.0, 0.0]}, "states": [{"charge": -1, "net_spin_μB": 2, "structure_in_HSE06": {"point_group_within_0.04_Å": "1", "in_words": "One Cu has 1 O at 1.82 Å and 3 N at 1.87 to 1.91 Å, and lies 0.15 Å from a site of Si, which in the perfect crystal has 4 neighbours at a mean 1.70 Å. The host's other largest moves are O by 0.46 Å. The largest moments, in μB, are 1.01 on Cu, 0.27 on N, 0.20 on N and 0.16 on N.", "nearest_atoms_Å": ["Cu 0.00 0.00 0.00", "O 1.64 0.49 -0.62", "N -0.56 -0.21 1.77", "N -0.48 -1.64 -0.80", "N -1.19 1.25 -0.82"]}, "Bader_charges_and_volumes_in_HSE06": "Cu +1.29 e and 9.8 Å³; the perfect host's N -2.39 e and 17.4 Å³; the perfect host's O -1.69 e and 17.7 Å³; the perfect host's Si +3.24 e and 3.0 Å³", "elastic_dipole_eV": {"HSE06": [11.5, 4.3, 7.4, -1.3, -2.8, 0.4], "DD-r²SCAN": [12.4, 4.4, 7.5, -1.3, -3.0, 0.3], "r²SCAN": [10.7, 4.3, 7.9, -1.3, -2.7, 0.5]}, "relaxation_volume_Å3": {"HSE06": 8.0, "DD-r²SCAN": 8.1, "r²SCAN": 8.5}, "relaxation_volume_with_the_Fermi_level_at_the_conduction_band_Å3": {"HSE06": -1.2, "DD-r²SCAN": -2.0, "r²SCAN": -2.1}, "slopes_of_the_formation_energy": {"meV_per_%_of_biaxial_strain": {"(0 0 1)": {"HSE06": -137, "DD-r²SCAN": -147, "r²SCAN": -131}}, "meV_per_%_of_strain_under_uniaxial_stress": {"[1 0 0]": {"HSE06": -91, "DD-r²SCAN": -100, "r²SCAN": -84}}}}, {"charge": -2, "net_spin_μB": 1, "structure_in_HSE06": {"point_group_within_0.04_Å": "1", "in_words": "One Cu has 1 O at 1.85 Å and 3 N at 1.89 to 2.02 Å, and lies 0.20 Å from a site of Si, which in the perfect crystal has 4 neighbours at a mean 1.70 Å. The host's other largest moves are O by 0.52 Å. The largest moments, in μB, are 0.76 on Cu.", "nearest_atoms_Å": ["Cu 0.00 0.00 0.00", "O 1.63 0.50 -0.71", "N -0.60 -0.21 1.78", "N -0.45 -1.72 -0.83", "N -1.29 1.29 -0.86"]}, "Bader_charges_and_volumes_in_HSE06": "Cu +1.15 e and 10.6 Å³", "elastic_dipole_eV": {"HSE06": [16.2, 9.9, 11.4, -1.2, -3.3, -0.4], "DD-r²SCAN": [17.3, 10.3, 12.1, -1.0, -3.5, -0.4], "r²SCAN": [15.5, 9.9, 11.4, -1.1, -3.4, -0.4]}, "relaxation_volume_Å3": {"HSE06": 13.4, "DD-r²SCAN": 13.8, "r²SCAN": 14.2}, "relaxation_volume_with_the_Fermi_level_at_the_conduction_band_Å3": {"HSE06": -5.1, "DD-r²SCAN": -6.4, "r²SCAN": -7.1}, "slopes_of_the_formation_energy": {"meV_per_%_of_biaxial_strain": {"(0 0 1)": {"HSE06": -228, "DD-r²SCAN": -244, "r²SCAN": -226}}, "meV_per_%_of_strain_under_uniaxial_stress": {"[1 0 0]": {"HSE06": -114, "DD-r²SCAN": -124, "r²SCAN": -111}}}}, {"charge": -3, "net_spin_μB": 0, "structure_in_HSE06": {"point_group_within_0.1_Å": "1", "in_words": "One Cu has 3 N at 1.95 to 2.02 Å and 1 O at 2.02 Å, and lies on a site of Si, which in the perfect crystal has 4 neighbours at a mean 1.70 Å. The host's other largest moves are O by 0.53 Å, N by 0.37 Å, N by 0.33 Å and N by 0.30 Å.", "nearest_atoms_Å": ["Cu 0.00 0.00 0.00", "N 0.24 0.11 1.93", "N 0.30 1.74 -0.87", "O -1.80 -0.66 -0.63", "N 1.24 -1.34 -0.87", "N -4.36 -1.20 -0.80"]}, "Bader_charges_and_volumes_in_HSE06": "Cu +0.65 e and 12.4 Å³", "elastic_dipole_eV": {"HSE06": [19.7, 10.8, 17.0, 0.6, 1.5, 0.3], "DD-r²SCAN": [21.3, 10.7, 17.0, 0.7, 1.8, 0.5], "r²SCAN": [18.4, 11.5, 18.2, 0.3, 1.3, 0.2]}, "relaxation_volume_Å3": {"HSE06": 16.9, "DD-r²SCAN": 16.9, "r²SCAN": 18.5}, "relaxation_volume_with_the_Fermi_level_at_the_conduction_band_Å3": {"HSE06": -10.9, "DD-r²SCAN": -13.5, "r²SCAN": -13.4}, "slopes_of_the_formation_energy": {"meV_per_%_of_biaxial_strain": {"(0 0 1)": {"HSE06": -255, "DD-r²SCAN": -274, "r²SCAN": -254}}, "meV_per_%_of_strain_under_uniaxial_stress": {"[1 0 0]": {"HSE06": -138, "DD-r²SCAN": -156, "r²SCAN": -127}}}}], "levels": [{"transition": "(-1/-2)", "above_the_valence_band_eV": {"HSE06": 2.58, "DD-r²SCAN": 3.34, "r²SCAN": 2.42}, "growth_of_its_distance_from_the_valence_band_meV_per_GPa": {"HSE06": 34, "DD-r²SCAN": 36, "r²SCAN": 35}, "growth_of_its_distance_from_the_conduction_band_meV_per_GPa": {"HSE06": 24, "DD-r²SCAN": 27, "r²SCAN": 31}}, {"transition": "(-2/-3)", "above_the_valence_band_eV": {"HSE06": 5.6, "DD-r²SCAN": 6.94, "r²SCAN": 4.82}, "growth_of_its_distance_from_the_valence_band_meV_per_GPa": {"HSE06": 22, "DD-r²SCAN": 19, "r²SCAN": 27}, "growth_of_its_distance_from_the_conduction_band_meV_per_GPa": {"HSE06": 36, "DD-r²SCAN": 44, "r²SCAN": 39}}], "agreement_of_the_methods": "Each of the defect's volumes and slopes has 3 methods. Of the 16 that aren't close to zero, they agree on every sign, and their range is a median 13% of the largest size. They agree on the order of the charges' volumes.", "series_in_HSE06": {"hydrostatic_pressure": {"volume_change_%": [-1.5, 0.0, 1.5], "pressure_GPa": [2.08, 0.0, -2.21], "band_gap_eV": [6.716, 6.587, 6.467], "charge_-1": {"change_in_formation_energy_meV": [105, 0, -109], "mean_distance_from_Cu_to_its_1_nearest_O_Å": [1.818, 1.82, 1.823]}, "charge_-2": {"change_in_formation_energy_meV": [180, 0, -180], "mean_distance_from_Cu_to_its_1_nearest_O_Å": [1.846, 1.848, 1.85]}, "charge_-3": {"change_in_formation_energy_meV": [219, 0, -227], "mean_distance_from_Cu_to_its_3_nearest_N_Å": [1.982, 1.981, 1.979]}, "(-1/-2)_above_the_valence_band_eV": [2.657, 2.582, 2.511], "(-2/-3)_above_the_valence_band_eV": [5.635, 5.595, 5.548]}, "biaxial_strain_on_(0 0 1)": {"strain_%": [-2.0, -1.0, 0.0, 1.0, 2.0], "stress_GPa": [-6.86, -3.59, 0.0, 3.87, 7.85], "volume_change_per_unit_strain": 1.71, "band_gap_eV": [6.892, 6.735, 6.587, 6.447, 6.306], "rise_of_the_valence_top_beyond_its_mean_slope_meV": [-27, -7, 0, -6, -22], "charge_-1": {"change_in_formation_energy_meV": [237, 126, 0, -149, -347], "mean_distance_from_Cu_to_its_1_nearest_O_Å": [1.809, 1.814, 1.82, 1.828, 1.816]}, "charge_-2": {"change_in_formation_energy_meV": [451, 226, 0, -233, -482], "mean_distance_from_Cu_to_its_1_nearest_O_Å": [1.838, 1.843, 1.848, 1.855, 1.863]}, "charge_-3": {"change_in_formation_energy_meV": [484, 244, 0, -267, -572], "mean_distance_from_Cu_to_its_3_nearest_N_Å": [1.968, 1.973, 1.981, 1.991, 2.001]}, "(-1/-2)_above_the_valence_band_eV": [2.796, 2.682, 2.582, 2.499, 2.447], "(-2/-3)_above_the_valence_band_eV": [5.628, 5.614, 5.595, 5.561, 5.506]}, "uniaxial_stress_along_[1 0 0]": {"strain_%": [-1.0, 0.0, 1.0], "stress_GPa": [-2.97, 0.0, 3.0], "volume_change_per_unit_strain": 0.53, "band_gap_eV": [6.659, 6.587, 6.501], "charge_-1": {"change_in_formation_energy_meV": [82, 0, -99], "mean_distance_from_Cu_to_its_1_nearest_O_Å": [1.814, 1.82, 1.827]}, "charge_-2": {"change_in_formation_energy_meV": [104, 0, -121], "mean_distance_from_Cu_to_its_1_nearest_O_Å": [1.844, 1.848, 1.852]}, "charge_-3": {"change_in_formation_energy_meV": [119, 0, -150], "mean_distance_from_Cu_to_its_3_nearest_N_Å": [1.968, 1.981, 1.998]}, "(-1/-2)_above_the_valence_band_eV": [2.605, 2.582, 2.56], "(-2/-3)_above_the_valence_band_eV": [5.61, 5.595, 5.566]}}, "run_times": ["HSE06 relaxation and search for lower states of the perfect supercell, in the DFT code (160 atoms): 24 s on one H200.", "HSE06 relaxation and search for lower states, in the DFT code, 3 runs (160 atoms): 28 to 41 s each on one H200.", "HSE06 relaxations and searches for lower states under strain of the perfect supercell, in the DFT code, 3 runs (160 atoms): 44 to 80 s each on one H200.", "HSE06 relaxations and searches for lower states under strain, in the DFT code, 3 runs (160 atoms): 158 to 235 s each on one H200.", "DD-r²SCAN relaxation and search for lower states of the perfect supercell, in the DFT code (160 atoms): 47 s on one H200.", "DD-r²SCAN relaxation and search for lower states, in the DFT code, 3 runs (160 atoms): 39 to 59 s each on one H200.", "r²SCAN relaxation and search for lower states of the perfect supercell, in the DFT code (160 atoms): 101 s on 8 vCPUs (AMD EPYC).", "r²SCAN relaxation and search for lower states, in the DFT code, 3 runs (160 atoms): 177 to 308 s each on 8 vCPUs (AMD EPYC, Intel Xeon)."]}